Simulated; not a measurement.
{"material": "P-6m2 WC(10-10) on Im-3 IrAs₃(100)", "family": "metals on semiconductors and insulators", "design": {"substrate": "IrAs3", "film": "WC", "fit": 1}, "method": "One abrupt interface between two stoichiometric slabs in vacuum, at 0 K, with the film strained to the substrate. Indices are on the axes of each space group's standard setting. Each crystal was relaxed beforehand in r²SCAN+rVV10 in VASP. The learned potential PET-MAD ranked its faces and endings, and with D3 chose the arrangement, and but for magnetic metals and some other magnets set the film's thinning and inner displacements and each slab's far face, which DFT holds as they are. r²SCAN+rVV10 in our DFT code (PAW, 480 eV, dipole correction) relaxed up to 6 Å on each side of the interface, and the same atoms of each slab alone, for up to three pairs of endings. The values are those of the pair with the highest work of separation less the cost of its two cuts, which is the potential's less what the bare slabs gain in DFT. Band edges are those of the unstrained bulk crystals in HSE06, plus any spin–orbit shift from r²SCAN in VASP, lined up by the atoms' potentials in each slab's middle, and followed to the interface along any field there.", "check_against_measurements": {"summary": "The barriers were compared with published measurements on 249 pairs, whatever face was measured and with a pair's two barriers related by its measured gap, and were 0.45 eV off for electrons and 0.53 for holes (root mean square), with the largest misses on wide gaps. Their differences between two substrates under one metal beat predicting none, though for electrons only narrowly without the gaps of over 5 eV, but those between two metals on one substrate didn't: they were 0.44 eV off against 0.38, though 70% of those measured at 0.2 eV or more had the right sign. The works were compared with those of 62 pairs, mostly from liquid drops on ceramics or glass and then raised by 28% (the median by which the solid metals' calculated surface energies exceed their liquids' measured surface tensions), and were 0.76 J/m² too high on average, most of all on nitrides, SiC and diamond, and their differences were worse than predicting none (1.04 against 0.54 J/m²). The dipole is unchecked. Where two metals' barriers were calculated to differ by 0.65 eV or more, the measured difference was typically a third of that, so a ranking of metals is the calculation's, and may not hold in real contacts. The 25 electron barriers that were calculated at 0.6 eV or less, with 1.5 eV or more for holes, were 0.5 eV too low on average. About a fifth of the library was added after this comparison: most of its magnets, ordered alloys and semimetals, every crystal of over 24 atoms, and those with Pr, Nd or a noble gas. Eleven electron barriers with those metals, seven of them Cr's, were then 0.77 eV off, or 0.43 without Cr on BN, which was 2.2 eV too low. Three more were stopped unfinished.", "properties": {"electron barrier": {"bar": "missed, with an error in a change of substrate of 0.63 eV, against a bar of 0.40 and 1.31 for predicting no change", "least_change_taken_as_resolved": "0.65 eV"}, "hole barrier": {"bar": "missed, with an error in a change of substrate of 0.80 eV, against a bar of 0.40 and 1.71 for predicting no change", "least_change_taken_as_resolved": "0.8 eV"}}, "failed": {"a barrier's change between two metals on one substrate": "an error of 0.44 eV, against a bar of 0.40 and 0.38 for predicting no change", "work of separation": "an error in a change of 1.04 J/m², against a bar of 0.45 and 0.54 for predicting no change"}}, "known_limit": "Against measurements of liquid metals on crystals with a gap, this method's works of separation did worse than predicting no change. They are those of ideal, clean faces, and can be many times the measured ones, above all on diamond, SiC and nitrides.", "warnings": ["Nothing tests how far the two crystals would react in time, or whether this interface could be grown. Other faces, endings or oxygen contents can give very different values."], "caution": "Some of these results are doubtful; see the notes after them.", "substrate": {"formula": "IrAs3", "space_group": "Im-3", "lattice_lengths_A": [8.492, 8.492, 8.492], "face": "(100)", "cells_in_the_ending": 1, "outer_planes_before_relaxing": "As₂, As₄ at 1.3 Å, Ir₄ at 2.1 Å, As₄ at 3.0 Å (the cut goes through a plane of As₄, and leaves it partly filled, with As₂)", "on_the_relaxed_bare_face": "each element's outermost atom lies at a depth of 0.0 Å for As and 1.6 Å for Ir", "hse06_gap_eV": 0.73, "r2scan_rvv10_gap_without_spin_orbit_coupling_eV": 0.4, "spin_orbit_coupling_included": true, "bare_ionisation_energy_eV": 4.76, "bare_electron_affinity_eV": 4.03}, "film": {"formula": "WC", "space_group": "P-6m2", "lattice_lengths_A": [2.905, 2.905, 2.833], "face": "(10-10)", "cells_in_the_ending": 1, "outer_planes_before_relaxing": "C, W at 0.8 Å, C at 2.5 Å", "on_the_relaxed_bare_face": "each element's outermost atom lies at a depth of 0.0 Å for C and 0.6 Å for W", "note": "The lattice lengths are the unstrained crystal's, and the bare levels the strained film's.", "bare_work_function_eV": 5.56}, "fit": "9 cells of WC(10-10) on 1 of IrAs₃(100), with [0001] along [001], in 72.1 Å² and 186 atoms; the film is strained by −0.1% and −2.5% in the plane and +0.8% along its normal", "values": {"electron_barrier_eV": 0.73, "hole_barrier_eV": 0.0, "work_of_separation_J_per_m2": 2.0, "shortest_distance_across_A": 1.94, "interface_dipole_eV": 0.8}, "standard_errors": {}, "definitions": {"electron_barrier_eV": "The substrate's conduction edge less the Fermi level.", "hole_barrier_eV": "The Fermi level less the substrate's valence edge.", "work_of_separation_J_per_m2": "The energy to part the interface into two relaxed slabs, with the film still strained.", "shortest_distance_across_A": "The shortest distance between an atom of the substrate and one of the film.", "interface_dipole_eV": "How far joining raises the film's levels against the substrate's, from where a common vacuum level puts them."}, "search": ["the learned potential PET-MAD, with D3's dispersion, relaxed 32 placings, and has a work of separation of 1.69 J/m² for this one", "IrAs₃ ends, before relaxing and in one cell of its face, in As₂, As₄ at 1.3 Å, Ir₄ at 2.1 Å, As₄ at 3.0 Å (the cut goes through a plane of As₄, and leaves it partly filled, with As₂)", "WC ends, before relaxing and in one cell of its face, in C, W at 0.8 Å, C at 2.5 Å"], "other_endings": [], "bonding": "shortest distance across 1.94 Å (C–As, the film's atom first); contacts within 1.17 times their covalent radii and 0.7 Å of both atoms' shortest: C–As 11.1 per nm² at 1.94–2.12 Å, W–As 5.5 per nm² at 2.69–2.75 Å", "structure": {"cell_A": [[8.492, 0.0, 0.0], [0.0, 8.492, 0.0], [0.0, 0.0, 50.4]], "symbols": "As As As As As As Ir Ir Ir Ir As As As As As As As As As As As As Ir Ir Ir Ir As As As As As As As As As As As As Ir Ir Ir Ir As As As As As As As As As As As As Ir Ir Ir Ir As As As As As As As As As As As As Ir Ir Ir Ir As As As As As As As As As As As As Ir Ir Ir Ir As As As As As As W C W C W C W C W C W C W C W C W C W C W C W C W C W C W C W C W C W C W C W C W C W C W C W C W C W C W C W C W C W C W C W C W C W C W C W C W C W C W C W C W C W C W C W C W C", "substrate_atoms": 96, "positions_from_the_learned_potential_A": [[7.37, 2.92, 6.57], [1.12, 2.93, 6.58], [3.05, 8.48, 7.93], [5.44, 8.48, 7.92], [4.24, 5.4, 8.23], [4.24, 3.11, 8.31], [2.17, 6.41, 8.82], [6.36, 2.11, 8.71], [6.32, 6.41, 8.82], [2.13, 2.11, 8.72], [8.49, 7.28, 9.53], [8.49, 1.24, 9.53], [1.26, 4.26, 9.54], [7.23, 4.26, 9.54], [3.0, 7.23, 10.85], [5.48, 1.28, 10.84], [5.49, 7.22, 10.85], [3.01, 1.28, 10.85], [7.21, 4.24, 12.03], [1.28, 4.24, 12.03], [0.0, 1.23, 12.11], [0.0, 7.26, 12.11], [6.37, 2.12, 12.94], [2.12, 6.37, 12.94], [2.12, 2.12, 12.94], [6.37, 6.37, 12.94], [4.25, 3.01, 13.77], [4.25, 5.48, 13.77], [5.54, 0.0, 13.83], [2.95, 0.0, 13.83], [7.26, 2.95, 15.07], [1.23, 5.54, 15.07], [1.23, 2.95, 15.07], [7.26, 5.54, 15.07], [2.95, 0.0, 16.3], [5.54, 0.0, 16.3], [4.25, 5.48, 16.36], [4.25, 3.01, 16.36], [2.12, 6.37, 17.19], [6.37, 2.12, 17.19], [6.37, 6.37, 17.19], [2.12, 2.12, 17.19], [0.0, 7.26, 18.02], [0.0, 1.23, 18.02], [1.29, 4.25, 18.08], [7.2, 4.25, 18.08], [3.01, 7.2, 19.31], [5.48, 1.29, 19.31], [5.48, 7.2, 19.31], [3.01, 1.29, 19.31], [7.2, 4.25, 20.54], [1.29, 4.25, 20.54], [0.0, 1.23, 20.6], [0.0, 7.26, 20.6], [6.37, 2.12, 21.44], [2.12, 6.37, 21.44], [2.12, 2.12, 21.44], [6.37, 6.37, 21.44], [4.25, 3.01, 22.27], [4.25, 5.48, 22.27], [5.54, 0.0, 22.33], [2.95, 8.49, 22.33], [7.26, 2.95, 23.56], [1.23, 5.54, 23.56], [1.23, 2.95, 23.56], [7.26, 5.54, 23.56], [2.95, 0.0, 24.79], [5.54, 0.0, 24.79], [4.25, 5.48, 24.85], [4.25, 3.01, 24.85], [2.12, 6.37, 25.68], [6.37, 2.12, 25.68], [6.37, 6.37, 25.68], [2.12, 2.12, 25.68], [8.49, 7.27, 26.48], [8.49, 1.23, 26.51], [1.28, 4.24, 26.45], [7.21, 4.24, 26.45], [3.01, 7.2, 27.84], [5.49, 1.3, 27.85], [5.48, 7.21, 27.84], [3.0, 1.3, 27.86], [7.17, 4.2, 28.85], [1.31, 4.19, 28.85], [0.0, 1.21, 29.08], [0.0, 7.24, 29.02], [6.36, 2.11, 29.9], [2.08, 6.32, 29.86], [2.12, 2.11, 29.9], [6.4, 6.33, 29.86], [4.22, 3.06, 30.81], [4.23, 5.55, 30.77], [6.18, 8.46, 31.13], [2.47, 8.48, 31.25], [1.36, 4.59, 31.58], [7.01, 4.58, 31.58], [2.75, 7.25, 43.83], [1.33, 0.18, 43.07], [2.75, 0.18, 41.37], [1.33, 7.26, 40.5], [2.75, 7.26, 38.82], [1.33, 0.19, 37.97], [2.75, 0.18, 36.27], [1.33, 7.27, 35.43], [2.76, 7.26, 33.73], [1.37, 0.17, 32.92], [2.75, 1.59, 43.83], [1.33, 3.01, 43.07], [2.75, 3.01, 41.37], [1.33, 1.6, 40.5], [2.75, 1.6, 38.82], [1.33, 3.02, 37.97], [2.75, 3.01, 36.28], [1.33, 1.6, 35.41], [2.75, 1.61, 33.71], [1.34, 3.04, 33.03], [2.75, 4.42, 43.83], [1.33, 5.84, 43.07], [2.75, 5.84, 41.37], [1.33, 4.43, 40.5], [2.75, 4.43, 38.82], [1.33, 5.85, 37.97], [2.75, 5.85, 36.29], [1.34, 4.42, 35.49], [2.77, 4.43, 33.78], [1.33, 5.83, 33.1], [8.41, 7.25, 43.83], [6.99, 0.18, 43.07], [8.41, 0.18, 41.37], [6.99, 7.26, 40.5], [8.41, 7.26, 38.82], [6.99, 0.19, 37.97], [8.41, 0.19, 36.27], [6.98, 7.27, 35.43], [8.41, 7.27, 33.74], [6.98, 0.17, 32.9], [8.41, 1.59, 43.83], [6.99, 3.01, 43.07], [8.41, 3.01, 41.37], [6.99, 1.6, 40.5], [8.41, 1.6, 38.82], [6.99, 3.02, 37.97], [8.41, 3.0, 36.29], [6.99, 1.59, 35.4], [8.42, 1.6, 33.7], [7.0, 3.03, 33.04], [8.41, 4.42, 43.83], [6.99, 5.84, 43.07], [8.41, 5.84, 41.37], [6.99, 4.43, 40.5], [8.41, 4.43, 38.82], [6.99, 5.85, 37.97], [8.41, 5.85, 36.3], [6.98, 4.42, 35.49], [8.41, 4.43, 33.85], [7.0, 5.84, 33.1], [5.58, 7.25, 43.83], [4.16, 0.18, 43.07], [5.58, 0.18, 41.37], [4.16, 7.26, 40.5], [5.58, 7.26, 38.82], [4.16, 0.19, 37.97], [5.57, 0.18, 36.26], [4.16, 7.26, 35.4], [5.56, 7.27, 33.7], [4.1, 0.17, 32.8], [5.58, 1.59, 43.83], [4.16, 3.01, 43.07], [5.58, 3.01, 41.37], [4.16, 1.6, 40.5], [5.58, 1.6, 38.82], [4.16, 3.02, 37.97], [5.58, 3.0, 36.28], [4.16, 1.59, 35.39], [5.56, 1.6, 33.68], [4.17, 3.03, 32.84], [5.58, 4.42, 43.83], [4.16, 5.84, 43.07], [5.58, 5.84, 41.37], [4.16, 4.43, 40.5], [5.58, 4.43, 38.82], [4.16, 5.85, 37.97], [5.58, 5.85, 36.29], [4.16, 4.43, 35.45], [5.57, 4.43, 33.78], [4.18, 5.82, 32.81]], "relaxed_positions_A": [[7.37, 2.92, 6.57], [1.12, 2.93, 6.58], [3.05, 8.48, 7.93], [5.44, 8.48, 7.92], [4.24, 5.4, 8.23], [4.24, 3.11, 8.31], [2.17, 6.41, 8.82], [6.36, 2.11, 8.71], [6.32, 6.41, 8.82], [2.13, 2.11, 8.72], [8.49, 7.28, 9.53], [8.49, 1.24, 9.53], [1.26, 4.26, 9.54], [7.23, 4.26, 9.54], [3.0, 7.23, 10.85], [5.48, 1.28, 10.84], [5.49, 7.22, 10.85], [3.01, 1.28, 10.85], [7.21, 4.24, 12.03], [1.28, 4.24, 12.03], [0.0, 1.23, 12.11], [0.0, 7.26, 12.11], [6.37, 2.12, 12.94], [2.12, 6.37, 12.94], [2.12, 2.12, 12.94], [6.37, 6.37, 12.94], [4.25, 3.01, 13.77], [4.25, 5.48, 13.77], [5.54, 0.0, 13.83], [2.95, 0.0, 13.83], [7.26, 2.95, 15.07], [1.23, 5.54, 15.07], [1.23, 2.95, 15.07], [7.26, 5.54, 15.07], [2.95, 0.0, 16.3], [5.54, 0.0, 16.3], [4.25, 5.48, 16.36], [4.25, 3.01, 16.36], [2.12, 6.37, 17.19], [6.37, 2.12, 17.19], [6.37, 6.37, 17.19], [2.12, 2.12, 17.19], [0.0, 7.26, 18.02], [0.0, 1.23, 18.02], [1.29, 4.25, 18.08], [7.2, 4.25, 18.08], [3.01, 7.2, 19.31], [5.48, 1.29, 19.31], [5.48, 7.2, 19.31], [3.01, 1.29, 19.31], [7.2, 4.25, 20.54], [1.29, 4.25, 20.54], [0.0, 1.23, 20.6], [0.0, 7.26, 20.6], [6.37, 2.12, 21.44], [2.12, 6.37, 21.44], [2.12, 2.12, 21.44], [6.37, 6.37, 21.44], [4.25, 3.01, 22.27], [4.25, 5.48, 22.27], [5.54, 0.0, 22.33], [2.95, 8.49, 22.33], [7.26, 2.95, 23.56], [1.23, 5.54, 23.56], [1.23, 2.95, 23.56], [7.26, 5.54, 23.56], [2.95, 0.0, 24.79], [5.54, 0.0, 24.79], [4.25, 5.48, 24.85], [4.25, 3.01, 24.85], [2.12, 6.37, 25.68], [6.37, 2.12, 25.68], [6.37, 6.37, 25.68], [2.12, 2.12, 25.68], [8.49, 7.27, 26.49], [8.49, 1.23, 26.49], [1.28, 4.25, 26.47], [7.22, 4.25, 26.47], [3.01, 7.2, 27.86], [5.48, 1.29, 27.86], [5.48, 7.2, 27.86], [3.01, 1.29, 27.86], [7.17, 4.25, 28.87], [1.32, 4.25, 28.87], [-0.0, 1.25, 29.07], [-0.0, 7.25, 29.07], [6.39, 2.17, 29.9], [2.09, 6.34, 29.9], [2.09, 2.17, 29.9], [6.4, 6.34, 29.9], [4.24, 2.99, 30.89], [4.24, 5.53, 30.88], [6.25, 8.5, 31.19], [2.25, 8.5, 31.2], [1.4, 4.26, 31.52], [7.08, 4.26, 31.52], [2.82, 7.09, 43.85], [1.41, 0.02, 43.09], [2.82, 0.02, 41.39], [1.41, 7.1, 40.52], [2.82, 7.1, 38.84], [1.41, 0.03, 37.99], [2.82, 0.02, 36.3], [1.41, 7.1, 35.45], [2.83, 7.09, 33.77], [1.41, 0.02, 32.95], [2.82, 1.43, 43.85], [1.41, 2.85, 43.09], [2.82, 2.85, 41.39], [1.41, 1.44, 40.52], [2.82, 1.44, 38.84], [1.41, 2.86, 37.99], [2.82, 2.85, 36.31], [1.41, 1.43, 35.45], [2.83, 1.44, 33.77], [1.4, 2.86, 33.11], [2.82, 4.26, 43.85], [1.41, 5.68, 43.09], [2.82, 5.68, 41.39], [1.41, 4.27, 40.52], [2.82, 4.27, 38.84], [1.41, 5.69, 37.99], [2.82, 5.69, 36.31], [1.42, 4.27, 35.51], [2.83, 4.27, 33.8], [1.4, 5.67, 33.11], [8.48, 7.09, 43.85], [7.07, 0.02, 43.09], [8.49, 0.02, 41.39], [7.07, 7.1, 40.52], [8.49, 7.1, 38.84], [7.07, 0.03, 37.99], [8.48, 0.02, 36.3], [7.07, 7.11, 35.45], [8.49, 7.09, 33.77], [7.07, 0.02, 32.95], [8.48, 1.43, 43.85], [7.07, 2.85, 43.09], [8.49, 2.85, 41.39], [7.07, 1.44, 40.52], [8.49, 1.44, 38.84], [7.07, 2.86, 37.99], [8.49, 2.84, 36.33], [7.07, 1.43, 35.45], [8.49, 1.44, 33.77], [7.07, 2.86, 33.11], [8.48, 4.26, 43.85], [7.07, 5.68, 43.09], [8.49, 5.68, 41.39], [7.07, 4.27, 40.52], [8.49, 4.27, 38.84], [7.07, 5.69, 37.99], [8.49, 5.7, 36.33], [7.06, 4.27, 35.51], [8.49, 4.27, 33.88], [7.08, 5.67, 33.11], [5.65, 7.09, 43.85], [4.24, 0.02, 43.09], [5.66, 0.02, 41.39], [4.24, 7.1, 40.52], [5.65, 7.1, 38.84], [4.24, 0.03, 37.99], [5.65, 0.02, 36.3], [4.24, 7.1, 35.44], [5.65, 7.09, 33.77], [4.24, 0.02, 33.05], [5.65, 1.43, 43.85], [4.24, 2.85, 43.09], [5.66, 2.85, 41.39], [4.24, 1.44, 40.52], [5.65, 1.44, 38.84], [4.24, 2.86, 37.99], [5.65, 2.85, 36.31], [4.24, 1.44, 35.44], [5.65, 1.44, 33.77], [4.24, 2.86, 32.9], [5.65, 4.26, 43.85], [4.24, 5.68, 43.09], [5.66, 5.68, 41.39], [4.24, 4.27, 40.52], [5.65, 4.27, 38.84], [4.24, 5.69, 37.99], [5.65, 5.69, 36.31], [4.24, 4.27, 35.46], [5.65, 4.27, 33.8], [4.24, 5.68, 32.9]], "largest_force_eV_per_A": 0.077}, "notes_on_the_results": {"warnings": ["The slab of IrAs₃ carries a field, by which its levels are put 0.27 eV lower at the interface than in its middle. The values are less sure for that.", "Alone, the slab of IrAs₃ has states deep in its gap, as a face that isn't fully reconstructed does. Its bare levels, the dipole and the work may therefore be far from a real surface's, and so may the line-up where the crystals hardly bond.", "The joined cell has rearranged, moving an atom of As in IrAs₃ by 1.4 Å, and another search could end elsewhere.", "Alone, the slab of IrAs₃ has rearranged, moving an atom of As by 1.4 Å, much as in the joined cell. Its bare levels are that slab's, and the work is measured against it."]}, "run_times": ["structure search with the learned potential PET-MAD and D3 (186 atoms): 378 s on 16 vCPUs (AMD EPYC).", "r²SCAN+rVV10 potentials and edges of a bulk crystal in our DFT code (16 atoms): 7 s on 16 vCPUs (AMD EPYC).", "HSE06 band edges of a bulk crystal in our DFT code (16 atoms): 31 s on 16 vCPUs (AMD EPYC).", "r²SCAN+rVV10 relaxation of a slab in our DFT code, 3 runs (90 to 186 atoms): 62 to 989 s each on 16 vCPUs (AMD EPYC, Intel Xeon).", "r²SCAN+rVV10 single point of a slab in our DFT code (186 atoms): 248 s on 60 vCPUs (Intel Xeon).", "r²SCAN+rVV10 single point of a slab in our DFT code, 2 runs (90 to 96 atoms): 30 to 180 s each on 16 vCPUs (AMD EPYC)."]}